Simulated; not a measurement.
{"formula": "Mg2Hf3Pt3", "space_group": "P6_3/mcm", "property": "plasma frequency and Fermi velocity", "method": {"name": "r²SCAN", "program": "The DFT code and BoltzTraP2 26.3.1", "known_error": "In our tests on 28 metals, its plasma frequencies missed the measured ones by 13% in the median and were mostly too high, most of all in the magnets Fe and FeSn, at 1.7 and 2.6 times the measured."}, "notes": ["BoltzTraP2 interpolated the bands from 171 irreducible k-points. The sums over the Fermi surface are at 300 K, without spin–orbit coupling. The plasma frequency is Drude's, unscreened. All electrons are taken to have one mean free path λ, which isn't calculated. Correlations that make electrons heavier are left out."], "values": {"plasma_frequency_eV": 3.32, "rms_fermi_velocity_1e5_m_per_s": 3.87, "resistivity_times_mean_free_path_1e-16_ohm_m2": 17.9, "lowest_plasma_frequency_eV": 3.26, "highest_plasma_frequency_eV": 3.44, "resistivity_times_mean_free_path_along_best_axis_1e-16_ohm_m2": 15.8, "resistivity_times_mean_free_path_along_worst_axis_1e-16_ohm_m2": 19.1}, "structure": {"cell": {"a": 7.944, "c": 5.362}, "sites": [["Mg", "4d", "1/3", "2/3", 0], ["Hf", "6g", 0.2495, 0, 0.25], ["Pt", "6g", 0.6086, 0, 0.25]], "relaxed_in": "r²SCAN", "starting_structure": "a guess, made by putting other elements into another crystal's structure, and relaxing or resizing it with learned potentials"}, "ground_state": {"method": "r²SCAN", "program": "dft", "energy_above_hull_meV_per_atom": 0, "magnetic_order": "none"}, "notes_on_the_results": {"notes": ["The plasma frequency is 3.26 eV in the ab plane and 3.44 along c, with a root mean square of 3.32. On their own k-mesh, these sums have 0.52 states per eV and atom at the Fermi level.", "The resistivity times λ is 19.1 × 10⁻¹⁶ Ω m² in the ab plane and 15.8 along c, with a harmonic mean of 17.9."]}, "run_times": {"this_property": ["r²SCAN single point with band energies, 5 runs (16 atoms, 200 k-points): from 8 s (bands at 35 k-points) to 37 s (bands at 171 k-points) on 16 vCPUs, summing to 2.1 min.", "BoltzTraP2, band interpolation and Boltzmann transport, 3 runs (16 atoms, 8 bands): from 3 s (35 irreducible k-points) to 4 s (171 irreducible k-points) on 4 vCPUs (AMD EPYC), summing to 10 s.", "Together these used 35 vCPU-minutes."]}}